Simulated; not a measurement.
{"formula": "Y6Ir5Pd", "space_group": "Immm", "property": "plasma frequency and Fermi velocity", "method": {"name": "r²SCAN", "program": "The DFT code and BoltzTraP2 26.3.1", "known_error": "In our tests on 28 metals, its plasma frequencies missed the measured ones by 13% in the median and were mostly too high, most of all in the magnets Fe and FeSn, at 1.7 and 2.6 times the measured."}, "notes": ["BoltzTraP2 interpolated the bands from 980 irreducible k-points. The sums over the Fermi surface are at 300 K, without spin–orbit coupling. The plasma frequency is Drude's, unscreened. All electrons are taken to have one mean free path λ, which isn't calculated. Correlations that make electrons heavier are left out."], "values": {"plasma_frequency_eV": 4.45, "rms_fermi_velocity_1e5_m_per_s": 6.48, "resistivity_times_mean_free_path_1e-16_ohm_m2": 17.3, "lowest_plasma_frequency_eV": 3.41, "highest_plasma_frequency_eV": 4.98, "resistivity_times_mean_free_path_along_best_axis_1e-16_ohm_m2": 14.0, "resistivity_times_mean_free_path_along_worst_axis_1e-16_ohm_m2": 27.4}, "structure": {"cell": {"a": 4.885, "b": 6.745, "c": 14.66}, "sites": [["Y", "4g", 0, 0.2469, 0], ["Y", "8l", 0, 0.2514, 0.3318], ["Ir", "2b", 0, 0.5, 0.5], ["Ir", "4i", 0, 0, 0.1661], ["Ir", "4j", 0.5, 0, 0.3341], ["Pd", "2c", 0.5, 0.5, 0]], "relaxed_in": "r²SCAN", "starting_structure": "a guess, made by putting other elements into another crystal's structure, and relaxing or resizing it with learned potentials"}, "ground_state": {"method": "r²SCAN", "program": "dft", "energy_above_hull_meV_per_atom": 0, "magnetic_order": "none"}, "notes_on_the_results": {"notes": ["The plasma frequency is 4.98 eV along c, 4.78 along a and 3.41 along b, with a root mean square of 4.45. On their own k-mesh, these sums have 0.36 states per eV and atom at the Fermi level.", "The resistivity times λ is 14.0 × 10⁻¹⁶ Ω m² along c, 15.2 along a and 27.4 along b, with a harmonic mean of 17.3."]}, "run_times": {"this_property": ["r²SCAN single point with band energies, 7 runs (12 atoms, 200 k-points): from 10 s (bands at 65 k-points) to 41 s (bands at 980 k-points) on 16 vCPUs (AMD EPYC), summing to 3.0 min.", "BoltzTraP2, band interpolation and Boltzmann transport, 4 runs (12 atoms, 8 bands): from 8 s (65 irreducible k-points) to 15 s (980 irreducible k-points) on 4 vCPUs (AMD EPYC), summing to 39 s.", "Together these used 51 vCPU-minutes."]}}